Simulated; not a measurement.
{"series": "Wet etching by water, helped by NH₃, with 3 further water molecules: Ge–SiH₃, with OH or SiH₃ on the centre", "what_changes": "the number of SiH₃ groups on the centre", "about": "These values are gathered from the members' own records, and the series may have further members that aren't given here. A pair of members is compared in the methods that have both. The methods disagree on it if two put it in opposite orders, each by more than any stated margin, and it's otherwise too close to tell if one is within that margin. Signs are counted likewise. A percentage is null where the mean size is within the margin. Agreement between methods doesn't show that they're right.", "quantities": [{"quantity": "the free-energy barrier at 25 °C, in kJ/mol, as the largest rise from the separate reactants, their complex or an intermediate", "methods_and_checks": ["Each cluster is a free molecule, whose name gives the bond that breaks after a dash, or as atoms 1 and 2 of its SMILES, and one step's rate isn't a film's etch rate. The functionals' values are def2-TZVPD single points by PySCF 2.15.1, in SMD water unless another continuum is named, on B3LYP-D4's structures, which a learned potential proposed, and with B3LYP-D4's vibrations. Any CCSD(T) is Psi4 1.11's DLPNO, with MP2's correction to the basis limit and ωB97M-V's solvation. The separate reactants are the cluster alone, and the etchant with its waters, each at 1 mol/L but for water, which is pure. Every method's barrier is along the path whose top is the lowest found by ωB97M-V, though it may start from a minimum beside that path, and every method's highest free energy is on that same path, which needn't be the lowest by the other methods. These calculations missed their check against measurements. ωB97M-V's barriers are 13 kJ/mol (17%) off on average for molecules in water, and order 49 of 53 clearly different pairs rightly, but its differences are about as far off as the measured ones are large. Against films' etch rates it's 27 kJ/mol (30%) off for Si, Ge and their compounds, and 44 (54%) too low for metals' oxides. It orders only 24 of 35 clear pairs of films rightly, and wrongly makes nitride faster than silica in dilute HF, and Ge slower than Si in H₂O₂.", "Water's own path also runs in such a bath, so a barrier above water's doesn't mean that this etchant slows the step."], "members": [{"member": "Ge(OH)₃–SiH₃", "note": "Associative.", "ωB97M-V": 120.8, "PBE0-D3(BJ)": 114.8, "r²SCAN-D4": 112.9, "LC-ωPBE-D3(BJ)": 129.4, "ωB97M-V in C-PCM": 118.0}, {"member": "Ge(SiH₃)(OH)₂–SiH₃", "note": "Associative. Its record lists a doubt.", "ωB97M-V": 111.4, "PBE0-D3(BJ)": 103.3, "r²SCAN-D4": 100.9, "LC-ωPBE-D3(BJ)": 117.7, "ωB97M-V in C-PCM": 110.4}, {"member": "Ge(SiH₃)₂(OH)–SiH₃", "note": "Associative.", "ωB97M-V": 126.1, "PBE0-D3(BJ)": 117.2, "r²SCAN-D4": 114.3, "LC-ωPBE-D3(BJ)": 130.3, "ωB97M-V in C-PCM": 130.1}, {"member": "Ge(SiH₃)₃–SiH₃", "note": "Direct.", "ωB97M-V": 186.4, "PBE0-D3(BJ)": 174.1, "r²SCAN-D4": 173.0, "LC-ωPBE-D3(BJ)": 198.5, "ωB97M-V in C-PCM": 189.5}], "agreement": {"margin": 4.0, "all methods": {"on_each_member's_sign": {"agree": 4, "disagree": 0}, "on_each_pair's_order": {"agree": 5, "disagree": 0, "too_close_to_tell": 1}}, "PBE0-D3(BJ) against ωB97M-V": {"on_each_member's_sign": {"agree": 4, "disagree": 0}, "on_each_pair's_order": {"agree": 5, "disagree": 0, "too_close_to_tell": 1}, "mean_difference": -8.83, "mean_absolute_difference_as_percent_of_the_mean_size": 6.5, "mean_absolute_difference_in_changes_between_members_as_percent_of_their_mean_size": 8.6}, "r²SCAN-D4 against ωB97M-V": {"on_each_member's_sign": {"agree": 4, "disagree": 0}, "on_each_pair's_order": {"agree": 5, "disagree": 0, "too_close_to_tell": 1}, "mean_difference": -10.9, "mean_absolute_difference_as_percent_of_the_mean_size": 8.0, "mean_absolute_difference_in_changes_between_members_as_percent_of_their_mean_size": 7.7}, "LC-ωPBE-D3(BJ) against ωB97M-V": {"on_each_member's_sign": {"agree": 4, "disagree": 0}, "on_each_pair's_order": {"agree": 5, "disagree": 0, "too_close_to_tell": 1}, "mean_difference": 7.8, "mean_absolute_difference_as_percent_of_the_mean_size": 5.7, "mean_absolute_difference_in_changes_between_members_as_percent_of_their_mean_size": 11.3}, "ωB97M-V in C-PCM against ωB97M-V": {"on_each_member's_sign": {"agree": 4, "disagree": 0}, "on_each_pair's_order": {"agree": 6, "disagree": 0}, "mean_difference": 0.825, "mean_absolute_difference_as_percent_of_the_mean_size": 2.0, "mean_absolute_difference_in_changes_between_members_as_percent_of_their_mean_size": 10.6}}}, {"quantity": "the path's highest free energy above the separate reactants at 25 °C, in kJ/mol", "methods_and_checks": ["Each cluster is a free molecule, whose name gives the bond that breaks after a dash, or as atoms 1 and 2 of its SMILES, and one step's rate isn't a film's etch rate. The functionals' values are def2-TZVPD single points by PySCF 2.15.1, in SMD water unless another continuum is named, on B3LYP-D4's structures, which a learned potential proposed, and with B3LYP-D4's vibrations. Any CCSD(T) is Psi4 1.11's DLPNO, with MP2's correction to the basis limit and ωB97M-V's solvation. The separate reactants are the cluster alone, and the etchant with its waters, each at 1 mol/L but for water, which is pure. Every method's barrier is along the path whose top is the lowest found by ωB97M-V, though it may start from a minimum beside that path, and every method's highest free energy is on that same path, which needn't be the lowest by the other methods. These calculations missed their check against measurements. ωB97M-V's barriers are 13 kJ/mol (17%) off on average for molecules in water, and order 49 of 53 clearly different pairs rightly, but its differences are about as far off as the measured ones are large. Against films' etch rates it's 27 kJ/mol (30%) off for Si, Ge and their compounds, and 44 (54%) too low for metals' oxides. It orders only 24 of 35 clear pairs of films rightly, and wrongly makes nitride faster than silica in dilute HF, and Ge slower than Si in H₂O₂.", "Water's own path also runs in such a bath, so a barrier above water's doesn't mean that this etchant slows the step."], "members": [{"member": "Ge(OH)₃–SiH₃", "ωB97M-V": 120.8, "PBE0-D3(BJ)": 114.8, "r²SCAN-D4": 112.9, "LC-ωPBE-D3(BJ)": 129.4, "ωB97M-V in C-PCM": 118.0}, {"member": "Ge(SiH₃)(OH)₂–SiH₃", "ωB97M-V": 111.4, "PBE0-D3(BJ)": 103.3, "r²SCAN-D4": 100.9, "LC-ωPBE-D3(BJ)": 117.7, "ωB97M-V in C-PCM": 110.4}, {"member": "Ge(SiH₃)₂(OH)–SiH₃", "ωB97M-V": 126.1, "PBE0-D3(BJ)": 117.2, "r²SCAN-D4": 114.3, "LC-ωPBE-D3(BJ)": 130.3, "ωB97M-V in C-PCM": 130.1}, {"member": "Ge(SiH₃)₃–SiH₃", "ωB97M-V": 186.4, "PBE0-D3(BJ)": 174.1, "r²SCAN-D4": 173.0, "LC-ωPBE-D3(BJ)": 198.5, "ωB97M-V in C-PCM": 189.5}], "agreement": {"margin": 4.0, "all methods": {"on_each_member's_sign": {"agree": 4, "disagree": 0}, "on_each_pair's_order": {"agree": 5, "disagree": 0, "too_close_to_tell": 1}}, "PBE0-D3(BJ) against ωB97M-V": {"on_each_member's_sign": {"agree": 4, "disagree": 0}, "on_each_pair's_order": {"agree": 5, "disagree": 0, "too_close_to_tell": 1}, "mean_difference": -8.83, "mean_absolute_difference_as_percent_of_the_mean_size": 6.5, "mean_absolute_difference_in_changes_between_members_as_percent_of_their_mean_size": 8.6}, "r²SCAN-D4 against ωB97M-V": {"on_each_member's_sign": {"agree": 4, "disagree": 0}, "on_each_pair's_order": {"agree": 5, "disagree": 0, "too_close_to_tell": 1}, "mean_difference": -10.9, "mean_absolute_difference_as_percent_of_the_mean_size": 8.0, "mean_absolute_difference_in_changes_between_members_as_percent_of_their_mean_size": 7.7}, "LC-ωPBE-D3(BJ) against ωB97M-V": {"on_each_member's_sign": {"agree": 4, "disagree": 0}, "on_each_pair's_order": {"agree": 5, "disagree": 0, "too_close_to_tell": 1}, "mean_difference": 7.8, "mean_absolute_difference_as_percent_of_the_mean_size": 5.7, "mean_absolute_difference_in_changes_between_members_as_percent_of_their_mean_size": 11.3}, "ωB97M-V in C-PCM against ωB97M-V": {"on_each_member's_sign": {"agree": 4, "disagree": 0}, "on_each_pair's_order": {"agree": 6, "disagree": 0}, "mean_difference": 0.825, "mean_absolute_difference_as_percent_of_the_mean_size": 2.0, "mean_absolute_difference_in_changes_between_members_as_percent_of_their_mean_size": 10.6}}}]}